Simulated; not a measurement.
{"material": "P6₃/mmc Ti₂AlN(0001) on Pnma LaInO₃(110)", "family": "metals on semiconductors and insulators", "design": {"substrate": "LaInO3", "film": "Ti2AlN", "fit": 1}, "method": "One abrupt interface between two stoichiometric slabs in vacuum, at 0 K, with the film strained to the substrate. Indices are on the axes of each space group's standard setting. Each crystal was relaxed beforehand in r²SCAN+rVV10 in VASP. The learned potential PET-MAD ranked its faces and endings, and with D3 chose the arrangement, and but for magnetic metals and some other magnets set the film's thinning and inner displacements and each slab's far face, which DFT holds as they are. r²SCAN+rVV10 in our DFT code (PAW, 480 eV, dipole correction) relaxed up to 6 Å on each side of the interface, and the same atoms of each slab alone, for up to three pairs of endings. The values are those of the pair with the highest work of separation less the cost of its two cuts, which is the potential's less what the bare slabs gain in DFT. Band edges are those of the unstrained bulk crystals in HSE06, plus any spin–orbit shift from r²SCAN in VASP, lined up by the atoms' potentials in each slab's middle, and followed to the interface along any field there.", "check_against_measurements": {"summary": "The barriers were compared with published measurements on 249 pairs, whatever face was measured and with a pair's two barriers related by its measured gap, and were 0.45 eV off for electrons and 0.53 for holes (root mean square), with the largest misses on wide gaps. Their differences between two substrates under one metal beat predicting none, though for electrons only narrowly without the gaps of over 5 eV, but those between two metals on one substrate didn't: they were 0.44 eV off against 0.38, though 70% of those measured at 0.2 eV or more had the right sign. The works were compared with those of 62 pairs, mostly from liquid drops on ceramics or glass and then raised by 28% (the median by which the solid metals' calculated surface energies exceed their liquids' measured surface tensions), and were 0.76 J/m² too high on average, most of all on nitrides, SiC and diamond, and their differences were worse than predicting none (1.04 against 0.54 J/m²). The dipole is unchecked. Where two metals' barriers were calculated to differ by 0.65 eV or more, the measured difference was typically a third of that, so a ranking of metals is the calculation's, and may not hold in real contacts. The 25 electron barriers that were calculated at 0.6 eV or less, with 1.5 eV or more for holes, were 0.5 eV too low on average. About a fifth of the library was added after this comparison: most of its magnets, ordered alloys and semimetals, every crystal of over 24 atoms, and those with Pr, Nd or a noble gas. Eleven electron barriers with those metals, seven of them Cr's, were then 0.77 eV off, or 0.43 without Cr on BN, which was 2.2 eV too low. Three more were stopped unfinished.", "properties": {"electron barrier": {"bar": "missed, with an error in a change of substrate of 0.63 eV, against a bar of 0.40 and 1.31 for predicting no change", "least_change_taken_as_resolved": "0.65 eV"}, "hole barrier": {"bar": "missed, with an error in a change of substrate of 0.80 eV, against a bar of 0.40 and 1.71 for predicting no change", "least_change_taken_as_resolved": "0.8 eV"}}, "failed": {"a barrier's change between two metals on one substrate": "an error of 0.44 eV, against a bar of 0.40 and 0.38 for predicting no change", "work of separation": "an error in a change of 1.04 J/m², against a bar of 0.45 and 0.54 for predicting no change"}}, "known_limit": "Against measurements of liquid metals on crystals with a gap, this method's works of separation did worse than predicting no change. They are those of ideal, clean faces, and can be many times the measured ones, above all on diamond, SiC and nitrides.", "warnings": ["Nothing tests how far the two crystals would react in time, or whether this interface could be grown. Other faces, endings or oxygen contents can give very different values."], "caution": "Some of these results are doubtful; see the notes after them.", "substrate": {"formula": "LaInO3", "space_group": "Pnma", "lattice_lengths_A": [5.941, 8.227, 5.723], "face": "(110)", "cells_in_the_ending": 1, "outer_planes_before_relaxing": "O₂, LaO at 0.6 Å, In₂ at 1.4 Å, LaO at 2.2 Å (the cut goes through a plane of LaO₃, and leaves it partly filled, with O₂)", "on_the_relaxed_bare_face": "each element's outermost atom lies at a depth of 0.0 Å for O, 0.4 Å for La and 1.3 Å for In", "hse06_gap_eV": 4.35, "r2scan_rvv10_gap_without_spin_orbit_coupling_eV": 3.51, "spin_orbit_coupling_included": true, "bare_ionisation_energy_eV": 6.92, "bare_electron_affinity_eV": 2.57}, "film": {"formula": "Ti2AlN", "space_group": "P6_3/mmc", "lattice_lengths_A": [2.975, 2.975, 13.605], "face": "(0001)", "cells_in_the_ending": 1, "outer_planes_before_relaxing": "Ti, N at 1.2 Å, Ti at 2.3 Å", "on_the_relaxed_bare_face": "each element's outermost atom lies at a depth of 0.0 Å for Ti, 1.2 Å for N and 4.6 Å for Al", "note": "The lattice lengths are the unstrained crystal's, and the bare levels the strained film's.", "bare_work_function_eV": 4.93}, "fit": "8 cells of Ti₂AlN(0001) on 1 of LaInO₃(110), with [11-20] along [001], in 58.1 Å² and 144 atoms; the film is strained by −1.5% and −3.8% in the plane and +1.7% along its normal", "values": {"electron_barrier_eV": 1.0, "hole_barrier_eV": 3.35, "work_of_separation_J_per_m2": 3.68, "shortest_distance_across_A": 1.98, "interface_dipole_eV": 1.36}, "standard_errors": {}, "definitions": {"electron_barrier_eV": "The substrate's conduction edge less the Fermi level.", "hole_barrier_eV": "The Fermi level less the substrate's valence edge.", "work_of_separation_J_per_m2": "The energy to part the interface into two relaxed slabs, with the film still strained.", "shortest_distance_across_A": "The shortest distance between an atom of the substrate and one of the film.", "interface_dipole_eV": "How far joining raises the film's levels against the substrate's, from where a common vacuum level puts them."}, "search": ["the learned potential PET-MAD, with D3's dispersion, relaxed 64 placings of 4 pairs of endings, and has a work of separation of 4.03 J/m² for this one", "LaInO₃ ends, before relaxing and in one cell of its face, in O₂, LaO at 0.6 Å, In₂ at 1.4 Å, LaO at 2.2 Å (the cut goes through a plane of LaO₃, and leaves it partly filled, with O₂)", "Ti₂AlN ends, before relaxing and in one cell of its face, in Ti, N at 1.2 Å, Ti at 2.3 Å"], "other_endings": ["in the same DFT with LaInO₃ ending in La, O₂ at 0.4 Å, O at 0.8 Å, In₂ at 1.5 Å (the cut goes through a plane of LaO₄, and leaves it partly filled, with O₂), which ranks 0.15 J/m² behind: electron barrier 0.75 eV, hole barrier 3.60 eV, dipole +2.60 eV and work of separation 3.50 J/m², with a bare ionisation energy of 5.92 eV for LaInO₃ and Ti–O nearest across (its joined cell's furthest atom, of O, moved 1.94 Å; less sure, for a field in a slab, a rearranged joined cell and the start of a reaction or of mixing)"], "bonding": "shortest distance across 1.98 Å (Ti–O, the film's atom first); contacts within 1.17 times their covalent radii and 0.7 Å of both atoms' shortest: Ti–O 15.5 per nm² at 1.98–2.14 Å, Ti–In 3.4 per nm² at 2.59–2.81 Å", "structure": {"cell_A": [[5.723, 0.0, 0.0], [0.0, 10.147, 0.0], [0.0, 0.0, 46.08]], "symbols": "O O La O In In O La O O O O La O In In O La O O O O La O In In O La O O O O La O In In O La O O O O La O In In O La O O O O La O In In O La O O O O La O In In O La O O O O La O In In O La O O Al Ti N Ti Al Ti N Ti Al Ti N Ti Al Ti N Ti Al Ti N Ti Al Ti N Ti Al Ti N Ti Al Ti N Ti Al Ti N Ti Al Ti N Ti Al Ti N Ti Al Ti N Ti Al Ti N Ti Al Ti N Ti Al Ti N Ti Al Ti N Ti", "substrate_atoms": 80, "positions_from_the_learned_potential_A": [[0.67, 5.76, 6.76], [3.66, 7.59, 7.26], [2.81, 5.47, 7.19], [4.09, 3.31, 7.37], [2.74, 2.13, 8.25], [5.56, 7.08, 8.04], [1.36, 0.71, 8.56], [2.85, 8.9, 9.02], [1.98, 3.94, 9.06], [4.51, 5.69, 9.33], [1.66, 6.86, 9.34], [5.19, 8.66, 9.44], [5.44, 3.56, 9.38], [4.03, 1.36, 9.75], [0.09, 0.33, 10.38], [2.76, 5.37, 10.5], [1.78, 9.39, 11.14], [0.08, 7.26, 11.39], [0.68, 2.16, 11.35], [3.95, 3.88, 11.59], [1.1, 5.12, 11.79], [3.49, 6.89, 11.86], [2.97, 1.73, 11.93], [4.63, 9.8, 12.15], [2.86, 8.69, 12.85], [0.0, 3.62, 12.85], [1.12, 7.6, 13.51], [2.77, 5.47, 13.79], [2.21, 0.37, 13.83], [4.6, 2.17, 14.01], [1.74, 3.33, 14.09], [5.07, 5.13, 14.27], [5.63, 0.03, 14.31], [3.98, 8.05, 14.59], [0.0, 6.96, 15.26], [2.86, 1.88, 15.26], [1.74, 5.86, 15.92], [0.09, 3.74, 16.2], [0.65, 8.78, 16.24], [3.98, 0.43, 16.42], [1.12, 1.59, 16.5], [3.52, 3.39, 16.68], [2.95, 8.44, 16.72], [4.6, 6.31, 17.0], [2.86, 5.22, 17.66], [0.0, 0.14, 17.66], [1.12, 4.12, 18.33], [2.77, 2.0, 18.61], [2.21, 7.04, 18.65], [4.6, 8.84, 18.83], [1.74, 10.0, 18.91], [5.07, 1.65, 19.09], [5.63, 6.7, 19.13], [3.98, 4.57, 19.41], [0.0, 3.48, 20.07], [2.86, 8.55, 20.07], [1.68, 2.31, 20.79], [0.1, 0.28, 21.03], [0.77, 5.28, 21.02], [3.95, 7.11, 21.32], [1.1, 8.32, 21.25], [3.52, 10.0, 21.51], [3.01, 4.95, 21.85], [4.61, 2.79, 21.82], [2.85, 1.65, 22.42], [0.08, 6.83, 22.31], [1.15, 0.53, 23.31], [2.84, 8.67, 23.43], [2.3, 3.27, 23.71], [4.94, 5.23, 23.58], [1.86, 6.58, 23.54], [5.12, 8.24, 23.94], [5.69, 3.03, 23.91], [4.06, 1.02, 24.11], [5.63, 10.06, 25.23], [2.9, 2.13, 25.58], [2.13, 8.35, 26.61], [0.24, 6.42, 25.26], [0.67, 4.3, 26.44], [3.68, 5.92, 26.63], [0.76, 0.85, 39.32], [2.19, 10.14, 37.07], [0.75, 9.29, 35.88], [0.75, 0.83, 34.69], [2.18, 10.13, 32.46], [0.76, 0.83, 30.21], [0.76, 9.31, 29.04], [2.17, 10.12, 27.74], [5.05, 3.39, 39.32], [0.76, 2.53, 37.07], [5.05, 1.68, 35.88], [5.05, 3.37, 34.69], [0.75, 2.52, 32.46], [5.05, 3.37, 30.25], [5.07, 1.69, 29.07], [0.74, 2.61, 27.72], [3.62, 0.85, 39.32], [5.05, 10.14, 37.07], [3.62, 9.29, 35.88], [3.62, 0.83, 34.69], [5.04, 10.13, 32.46], [3.6, 0.82, 30.23], [3.6, 9.29, 29.01], [5.03, 0.03, 27.91], [2.19, 3.39, 39.32], [3.62, 2.53, 37.07], [2.18, 1.68, 35.88], [2.18, 3.37, 34.69], [3.61, 2.52, 32.46], [2.17, 3.37, 30.24], [2.16, 1.68, 29.04], [3.61, 2.52, 28.03], [0.76, 5.92, 39.32], [2.19, 5.07, 37.07], [0.75, 4.22, 35.88], [0.75, 5.91, 34.69], [2.18, 5.05, 32.46], [0.76, 5.91, 30.22], [0.76, 4.21, 29.08], [2.18, 5.03, 27.74], [5.05, 8.46, 39.32], [0.76, 7.61, 37.07], [5.05, 6.76, 35.88], [5.05, 8.44, 34.69], [0.75, 7.59, 32.46], [5.03, 8.44, 30.21], [5.04, 6.75, 29.06], [0.79, 7.67, 27.93], [3.62, 5.92, 39.32], [5.05, 5.07, 37.07], [3.62, 4.22, 35.88], [3.62, 5.91, 34.69], [5.04, 5.05, 32.46], [3.61, 5.91, 30.22], [3.6, 4.24, 29.06], [5.06, 5.04, 27.86], [2.19, 8.46, 39.32], [3.62, 7.61, 37.07], [2.18, 6.76, 35.88], [2.18, 8.44, 34.69], [3.61, 7.59, 32.46], [2.19, 8.45, 30.21], [2.2, 6.74, 29.01], [3.61, 7.56, 27.76]], "relaxed_positions_A": [[0.67, 5.76, 6.76], [3.66, 7.59, 7.26], [2.81, 5.47, 7.19], [4.09, 3.31, 7.37], [2.74, 2.13, 8.25], [5.56, 7.08, 8.04], [1.36, 0.71, 8.56], [2.85, 8.9, 9.02], [1.98, 3.94, 9.06], [4.51, 5.69, 9.33], [1.66, 6.86, 9.34], [5.19, 8.66, 9.44], [5.44, 3.56, 9.38], [4.03, 1.36, 9.75], [0.09, 0.33, 10.38], [2.76, 5.37, 10.5], [1.78, 9.39, 11.14], [0.08, 7.26, 11.39], [0.68, 2.16, 11.35], [3.95, 3.88, 11.59], [1.1, 5.12, 11.79], [3.49, 6.89, 11.86], [2.97, 1.73, 11.93], [4.63, 9.8, 12.15], [2.86, 8.69, 12.85], [0.0, 3.62, 12.85], [1.12, 7.6, 13.51], [2.77, 5.47, 13.79], [2.21, 0.37, 13.83], [4.6, 2.17, 14.01], [1.74, 3.33, 14.09], [5.07, 5.13, 14.27], [5.63, 0.03, 14.31], [3.98, 8.05, 14.59], [0.0, 6.96, 15.26], [2.86, 1.88, 15.26], [1.74, 5.86, 15.92], [0.09, 3.74, 16.2], [0.65, 8.78, 16.24], [3.98, 0.43, 16.42], [1.12, 1.59, 16.5], [3.52, 3.39, 16.68], [2.95, 8.44, 16.72], [4.6, 6.31, 17.0], [2.86, 5.22, 17.66], [0.0, 0.14, 17.66], [1.12, 4.12, 18.33], [2.77, 2.0, 18.61], [2.21, 7.04, 18.65], [4.6, 8.84, 18.83], [1.74, 10.0, 18.91], [5.07, 1.65, 19.09], [5.63, 6.7, 19.13], [3.98, 4.57, 19.41], [0.0, 3.48, 20.07], [2.86, 8.55, 20.07], [1.68, 2.31, 20.77], [0.1, 0.27, 21.04], [0.76, 5.28, 21.02], [3.96, 7.11, 21.3], [1.1, 8.31, 21.23], [3.52, 10.0, 21.5], [3.01, 4.97, 21.83], [4.61, 2.8, 21.83], [2.86, 1.67, 22.41], [0.08, 6.84, 22.33], [1.17, 0.52, 23.3], [2.84, 8.7, 23.45], [2.27, 3.29, 23.68], [4.91, 5.25, 23.57], [1.86, 6.61, 23.55], [5.13, 8.27, 23.92], [5.67, 3.08, 23.94], [4.07, 1.03, 24.1], [5.64, 10.09, 25.21], [2.89, 2.17, 25.56], [2.13, 8.35, 26.63], [0.23, 6.46, 25.28], [0.69, 4.27, 26.44], [3.69, 5.93, 26.67], [0.76, 0.83, 39.38], [2.19, 10.12, 37.13], [0.76, 9.27, 35.94], [0.76, 0.81, 34.75], [2.18, 10.1, 32.52], [0.76, 0.82, 30.25], [0.75, 9.31, 29.08], [2.16, 10.09, 27.77], [5.06, 3.37, 39.38], [0.76, 2.51, 37.13], [5.05, 1.66, 35.94], [5.05, 3.35, 34.75], [0.75, 2.49, 32.52], [5.06, 3.35, 30.27], [5.08, 1.68, 29.07], [0.76, 2.61, 27.73], [3.62, 0.83, 39.38], [5.05, 10.12, 37.13], [3.62, 9.27, 35.94], [3.62, 0.81, 34.75], [5.05, 10.1, 32.52], [3.6, 0.8, 30.26], [3.6, 9.29, 29.03], [5.03, 0.01, 27.95], [2.19, 3.37, 39.38], [3.62, 2.51, 37.13], [2.19, 1.66, 35.94], [2.19, 3.35, 34.75], [3.62, 2.49, 32.52], [2.17, 3.34, 30.26], [2.15, 1.67, 29.05], [3.61, 2.48, 28.04], [0.76, 5.9, 39.38], [2.19, 5.05, 37.13], [0.76, 4.2, 35.94], [0.76, 5.88, 34.75], [2.18, 5.03, 32.52], [0.76, 5.88, 30.26], [0.77, 4.19, 29.08], [2.18, 5.02, 27.77], [5.06, 8.44, 39.38], [0.76, 7.59, 37.13], [5.05, 6.73, 35.94], [5.05, 8.42, 34.75], [0.75, 7.57, 32.52], [5.03, 8.43, 30.26], [5.04, 6.72, 29.09], [0.78, 7.64, 28.0], [3.62, 5.9, 39.38], [5.05, 5.05, 37.13], [3.62, 4.2, 35.94], [3.62, 5.88, 34.75], [5.05, 5.03, 32.52], [3.61, 5.88, 30.24], [3.61, 4.21, 29.04], [5.07, 5.04, 27.87], [2.19, 8.44, 39.38], [3.62, 7.59, 37.13], [2.19, 6.73, 35.94], [2.19, 8.42, 34.75], [3.62, 7.57, 32.52], [2.2, 8.44, 30.25], [2.2, 6.72, 29.06], [3.59, 7.55, 27.81]], "largest_force_eV_per_A": 0.023}, "notes_on_the_results": {"warnings": ["LaInO₃'s bare levels, and so the dipole, are those of its partly filled plane, and may be far from a real surface's. So may the line-up, where the crystals hardly bond.", "The joined cell has rearranged, moving an atom of In in LaInO₃ by 3.0 Å, and another search could end elsewhere.", "The crystals have begun to react or mix, and the values include that. These atoms have lost at least half of their shortest bonds to their own crystal, and are bonded to the other: 1 In of LaInO₃ (from O to Ti), 1 O of LaInO₃ (from La to Ti) and 2 O of LaInO₃ (from In to Ti)."]}, "run_times": ["structure search with the learned potential PET-MAD and D3 (144 atoms): 374 s on 16 vCPUs (AMD EPYC).", "r²SCAN+rVV10 potentials and edges of a bulk crystal in our DFT code (20 atoms): 13 s on 16 vCPUs (AMD EPYC).", "HSE06 band edges of a bulk crystal in our DFT code (20 atoms): 16 s on 60 vCPUs (AMD EPYC).", "r²SCAN+rVV10 relaxation of a slab in our DFT code, 5 runs (64 to 144 atoms): 50 to 288 s each on 16 vCPUs (AMD EPYC, Intel Xeon).", "r²SCAN+rVV10 single point of a slab in our DFT code, 5 runs (64 to 144 atoms): 45 to 440 s each on 16 vCPUs (AMD EPYC, Intel Xeon)."]}